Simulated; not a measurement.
{"title": "Ordered monolayers of R–PO(OH)₂ (R = 1H,1H,2H,2H-perfluorohexyl) on bare Cu(111)", "method": "Plane-wave PAW DFT in VASP 6.6.1, at 0 K with no vibrations. rev-vdW-DF2 relaxed the structures, and r²SCAN+rVV10, optB88-vdW and BEEF-vdW are single points on those. The three vdW-DFs use VASP's recommended PAW datasets at 500 eV, and r²SCAN+rVV10 harder ones at 600 eV. The single points have real-space projectors, a dipole correction and on a metal a finer mesh of k-points than the relaxations. Smearing is Gaussian, of 0.15 eV on a metal and otherwise 0.03, and energies are extrapolated to none. At each density, rigid molecules with extended chains were packed from random starts, the learned potential PET-MAD-S with D3 relaxed and varied the best of those, and DFT relaxed the lowest few. The free molecule is the lowest of up to four conformers, with its chain extended. A second search on the potential began from the lowest arrangements of the heads and their protons that it had found with ethyl tails. Where a layer seemed to lie too high it had a further start, which was built from a like layer with another tail or on a like face, or came from a longer search on the potential.", "known_errors": "This kind of calculation missed our marks against measured monolayers, each of which was compared at its measured density, or else at the one with the lowest energy per molecule. For 33 layers the change of work function was off by 0.5 to 0.6 eV (69 to 87%, by the functional), mostly too negative, which is about as poor as guessing one value. Only 8 of those were measured from a clean face, and there rev-vdW-DF2 was off by 0.4 eV (56%). The tilts of 22 were off by 23° (109%), mostly too large. The thicknesses of 13 were off by 18%, and the densities of 18 by 19%, both mostly too small. The energies are unchecked. A second, harder search of 55 random layers found a packing over 0.1 eV lower for 3 of them, by up to 0.3 eV (16%). It moved their changes of work function, which depend strongly on the packing, by about 0.14 eV (12%) on average, and by up to 1.6 eV. Finer k-points moved 16 layers' energies by at most 0.02 eV (0.3% on average). The layer is a perfect crystal with at most three molecules in its cell, on a flat face. So small a cell can space the heads unevenly, which overstates a layer's crowding. A real layer has disordered chains, domains and pinholes, and may rebuild the face, as thiolates do on Cu, Ag and Au by binding adatoms. The search started from the stated form of the head, with acidic protons free to move, so another form may be lower. No barrier to forming the layer, or to its falling apart, was calculated. The energies leave out the entropy that a gas loses on binding, and any solvent, so they don't by themselves say which density forms. ", "face": {"name": "bare Cu(111)", "made": "The slab was cut from the bulk crystal, with 4 atomic layers. The lowest 2 are held at the bulk's places. It keeps the lattice constants of r²SCAN+rVV10, and was relaxed again in each layer's own cell."}, "molecule": {"formula": "C₆H₆F₉O₃P", "smiles": "OP(=O)(O)CCC(F)(F)C(F)(F)C(F)(F)C(F)(F)F", "R": "1H,1H,2H,2H-perfluorohexyl"}, "equation": "R–PO(OH)₂ → RPO₃H* + ½ H₂", "notation": "* marks what is on the face, and a negative energy is downhill from the clean face and the gas. A tilt is from the face's normal, and the thickness runs from the clean face's highest atom to each molecule's highest, both other than H, and is averaged over the cell's molecules. The change of work function is that of the vacuum level over the face, against that under the slab.", "layers": [{"molecules_per_nm²": 3.64, "area_per_molecule_Å²": 27.4, "molecules_in_the_cell": 2, "k_points": "4×8", "energy_of_the_equation_per_molecule_eV": {"rev-vdW-DF2": -1.69, "r²SCAN+rVV10": -2.1, "optB88-vdW": -2.08, "BEEF-vdW": -1.36}, "energy_per_area_in_rev-vdW-DF2_eV_per_nm²": -6.2, "change_of_work_function_eV": {"rev-vdW-DF2": 0.42, "r²SCAN+rVV10": 0.37, "optB88-vdW": 0.47, "BEEF-vdW": 0.6}, "work_function_of_the_clean_slab_eV": {"rev-vdW-DF2": 5.05, "r²SCAN+rVV10": 4.93, "optB88-vdW": 5.06, "BEEF-vdW": 4.97}, "tilt_of_each_tail_degrees": [36, 27], "thickness_Å": 10.8, "gauche_bonds_within_the_cell's_tails": 0, "each_molecule's_bonds_to_the_face_Å": ["O–Cu 2.14, O–Cu 2.21, O–Cu 2.32", "O–Cu 2.03, O–Cu 2.10, O–Cu 2.18"], "packings_relaxed_with_the_potential": 236, "DFT's_other_packings_above_it_eV_per_molecule": [0.04, 0.07, 0.07]}, {"molecules_per_nm²": 3.04, "area_per_molecule_Å²": 32.9, "molecules_in_the_cell": 1, "k_points": "6×8", "energy_of_the_equation_per_molecule_eV": {"rev-vdW-DF2": -1.63, "r²SCAN+rVV10": -2.01, "optB88-vdW": -2.02, "BEEF-vdW": -1.36}, "energy_per_area_in_rev-vdW-DF2_eV_per_nm²": -5.0, "change_of_work_function_eV": {"rev-vdW-DF2": 0.38, "r²SCAN+rVV10": 0.34, "optB88-vdW": 0.42, "BEEF-vdW": 0.54}, "work_function_of_the_clean_slab_eV": {"rev-vdW-DF2": 5.06, "r²SCAN+rVV10": 4.94, "optB88-vdW": 5.07, "BEEF-vdW": 4.97}, "tilt_of_each_tail_degrees": [50], "thickness_Å": 9.6, "gauche_bonds_within_the_cell's_tails": 0, "each_molecule's_bonds_to_the_face_Å": ["O–Cu 2.02, O–Cu 2.08"], "packings_relaxed_with_the_potential": 239, "DFT's_other_packings_above_it_eV_per_molecule": [0.06, 0.19]}, {"molecules_per_nm²": 2.6, "area_per_molecule_Å²": 38.4, "molecules_in_the_cell": 1, "k_points": "7×7", "energy_of_the_equation_per_molecule_eV": {"rev-vdW-DF2": -1.34, "r²SCAN+rVV10": -1.72, "optB88-vdW": -1.68, "BEEF-vdW": -1.06}, "energy_per_area_in_rev-vdW-DF2_eV_per_nm²": -3.5, "change_of_work_function_eV": {"rev-vdW-DF2": -0.72, "r²SCAN+rVV10": -0.78, "optB88-vdW": -0.68, "BEEF-vdW": -0.58}, "work_function_of_the_clean_slab_eV": {"rev-vdW-DF2": 5.08, "r²SCAN+rVV10": 4.97, "optB88-vdW": 5.09, "BEEF-vdW": 4.99}, "tilt_of_each_tail_degrees": [45], "thickness_Å": 9.2, "gauche_bonds_within_the_cell's_tails": 0, "each_molecule's_bonds_to_the_face_Å": ["O–Cu 2.08, O–Cu 2.15, O–Cu 2.19"], "packings_relaxed_with_the_potential": 231, "DFT's_other_packings_above_it_eV_per_molecule": [0.02, 0.15]}], "between_the_densities": {"molecules_per_nm²_with_the_lowest_energy_per_molecule": {"rev-vdW-DF2": 3.64, "r²SCAN+rVV10": 3.64, "optB88-vdW": 3.64, "BEEF-vdW": 3.64}, "one_density_is_within_0.05_eV_of_the_lowest_in_every_method": true, "energy_of_each_added_molecule_eV": {"from 2.60 to 3.04 per nm²": {"rev-vdW-DF2": -3.4, "r²SCAN+rVV10": -3.7, "optB88-vdW": -4.1, "BEEF-vdW": -3.1}, "from 3.04 to 3.64 per nm²": {"rev-vdW-DF2": -2.0, "r²SCAN+rVV10": -2.5, "optB88-vdW": -2.4, "BEEF-vdW": -1.4}}, "note": "An added molecule's energy is a small difference between two layers, which magnifies their errors several times."}, "structure_of_one_layer": {"molecules_per_nm²": 3.04, "cell_Å": [[5.035, 4.36, 0.0], [-2.518, 4.36, 0.0], [0.0, 0.0, 36.0]], "atoms_Å": ["Cu 0.00 1.45 1.00 held", "Cu -1.26 5.09 3.06 held", "Cu -0.01 4.37 5.18", "Cu 1.28 3.65 7.17", "Cu 1.26 3.63 1.00 held", "Cu 2.52 2.91 3.06 held", "Cu 1.25 6.53 5.14", "Cu 2.53 5.80 7.17", "Cu 2.52 5.81 1.00 held", "Cu 3.78 5.09 3.06 held", "Cu 5.06 4.35 5.13", "Cu -1.25 3.60 7.32", "Cu -1.26 3.63 1.00 held", "Cu 0.00 2.91 3.06 held", "Cu 1.27 2.18 5.13", "Cu 0.02 5.85 7.30", "Cu 0.00 5.81 1.00 held", "Cu 1.26 5.09 3.06 held", "Cu 2.53 4.36 5.11", "Cu 3.79 3.65 7.17", "Cu 3.78 3.63 1.00 held", "Cu 2.52 7.27 3.06 held", "Cu 3.79 6.56 5.13", "Cu 0.00 1.44 7.14", "O -0.30 6.10 9.28", "P -1.14 5.04 9.98", "O -1.06 3.62 9.39", "O -2.69 5.46 9.98", "C -0.62 4.95 11.71", "C 0.91 4.93 11.84", "C 1.27 4.61 13.28", "F 0.57 5.43 14.14", "F 0.90 3.31 13.57", "C 2.79 4.74 13.63", "F 3.46 3.79 12.90", "F 3.24 5.97 13.21", "C 3.15 4.57 15.14", "F 2.50 5.53 15.87", "F 2.74 3.34 15.56", "C 4.67 4.71 15.50", "F 4.85 4.30 16.78", "F 5.44 3.94 14.70", "F 5.07 5.99 15.40", "H -2.92 6.43 9.88", "H -1.04 5.81 12.24", "H -1.08 4.04 12.14", "H 1.38 4.16 11.19", "H 1.33 5.90 11.55"]}, "run_times": ["rev-vdW-DF2 relaxation of a molecule in VASP, with the learned potential PET-MAD-S choosing the steps, 4 runs (25 atoms): 534 to 1,368 s each on 32 vCPUs (AMD EPYC, Intel Xeon).", "single points of a molecule in VASP, in rev-vdW-DF2, optB88-vdW, BEEF-vdW (25 atoms): 725 s on 32 vCPUs (AMD EPYC).", "single points of a molecule in VASP, in r²SCAN+rVV10 (25 atoms): 370 s on 32 vCPUs (AMD EPYC).", "rev-vdW-DF2 relaxation of a molecule in VASP, with the learned potential PET-MAD-S choosing the steps (2 atoms): 160 s on 8 vCPUs (AMD EPYC).", "single points of a molecule in VASP, in rev-vdW-DF2, optB88-vdW, BEEF-vdW (2 atoms): 206 s on 8 vCPUs (AMD EPYC).", "single points of a molecule in VASP, in r²SCAN+rVV10 (2 atoms): 183 s on 8 vCPUs (AMD EPYC).", "search over packings with the learned potential PET-MAD-S and D3, 6 runs (64 to 88 atoms): 371 to 721 s each on 32 vCPUs (AMD EPYC, Intel Xeon).", "rev-vdW-DF2 relaxation in VASP, with the learned potential PET-MAD-S choosing the steps, 7 runs (52 to 88 atoms): 1,174 to 7,387 s each on 32 vCPUs (AMD EPYC, Intel Xeon).", "rev-vdW-DF2 relaxation in VASP, with the learned potential PET-MAD-S choosing the steps, 10 runs (24 to 48 atoms): 552 to 5,906 s each on 16 vCPUs (AMD EPYC, Intel Xeon).", "single points in VASP, in rev-vdW-DF2, optB88-vdW, BEEF-vdW, 2 runs (52 to 88 atoms): 2,391 to 2,781 s each on 32 vCPUs (AMD EPYC, Intel Xeon).", "single points in VASP, in r²SCAN+rVV10, 6 runs (24 to 88 atoms): 1,067 to 3,311 s each on 32 vCPUs (AMD EPYC, Intel Xeon).", "single points in VASP, in rev-vdW-DF2, with spin, 2 runs (52 to 88 atoms): 868 to 1,215 s each on 32 vCPUs (AMD EPYC, Intel Xeon).", "single points in VASP, in rev-vdW-DF2, optB88-vdW, BEEF-vdW, 4 runs (24 to 48 atoms): 2,050 to 3,795 s each on 16 vCPUs (AMD EPYC, Intel Xeon).", "search over packings with the learned potential PET-MAD-S and D3, 12 runs (36 to 52 atoms): 176 to 717 s each on 16 vCPUs (AMD EPYC, Intel Xeon).", "single points in VASP, in rev-vdW-DF2, with spin (48 atoms): 1,046 s on 16 vCPUs (Intel Xeon)."]}